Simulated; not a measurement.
{"series": "Pairs of B on a site of Mg with a defect on a site of Mg in rock-salt MgO, at the charge -1", "what_changes": "the partner", "about": "These values are gathered from the members' own records, and the series may have further members that aren't given here. A pair of members is compared in the methods that have both. The methods disagree on it if two put it in opposite orders, each by more than any stated margin, and it's otherwise too close to tell if one is within that margin. Signs are counted likewise. A percentage is null where the mean size is within the margin. Agreement between methods doesn't show that they're right.", "quantities": [{"quantity": "the relaxation volume with the Fermi level tied to the valence band's edge, in Å³", "methods_and_checks": ["Plane-wave PAW DFT, from supercells' stresses, with each method on its own lattice. Against measurements, and as a share of their mean size, HSE06 missed the volumes of 12 dopants in Si, Ge, GaAs and diamond by 20% on average, the pressure shifts of 16 levels in Si, Ge, GaAs and InP by 19%, and the traceless dipoles of 6 defects in Si and diamond by 26%, with every clear sign right. Most of those levels' shifts are largely the band's own. No other host was checked, and so no oxide or nitride."], "members": [{"member": "B on a site of Mg", "HSE06": 10.9, "DD-r²SCAN": 10.6, "r²SCAN": 10.5}, {"member": "Li on a site of Mg", "HSE06": 1.3, "DD-r²SCAN": 0.9, "r²SCAN": 1.0, "HSEsol": 1.0}, {"member": "Na on a site of Mg", "HSE06": 7.2, "DD-r²SCAN": 6.4, "r²SCAN": 6.7}, {"member": "a vacancy of Mg", "HSE06": 2.0, "DD-r²SCAN": 1.5, "r²SCAN": 1.4, "HSEsol": 1.4}], "agreement": {"margin": 0.7, "all methods": {"on_each_member's_sign": {"agree": 4, "disagree": 0}, "on_each_pair's_order": {"agree": 5, "disagree": 0, "too_close_to_tell": 1}}, "DD-r²SCAN against HSE06": {"on_each_member's_sign": {"agree": 4, "disagree": 0}, "on_each_pair's_order": {"agree": 5, "disagree": 0, "too_close_to_tell": 1}, "mean_difference": -0.5, "mean_absolute_difference_as_percent_of_the_mean_size": 9.3, "mean_absolute_difference_in_changes_between_members_as_percent_of_their_mean_size": 4.7}, "r²SCAN against HSE06": {"on_each_member's_sign": {"agree": 4, "disagree": 0}, "on_each_pair's_order": {"agree": 5, "disagree": 0, "too_close_to_tell": 1}, "mean_difference": -0.45, "mean_absolute_difference_as_percent_of_the_mean_size": 8.4, "mean_absolute_difference_in_changes_between_members_as_percent_of_their_mean_size": 2.9}, "HSEsol against HSE06": {"on_each_member's_sign": {"agree": 2, "disagree": 0}, "on_each_pair's_order": {"agree": 0, "disagree": 0, "too_close_to_tell": 1}, "mean_difference": -0.45, "mean_absolute_difference_as_percent_of_the_mean_size": 27.3, "mean_absolute_difference_in_changes_between_members_as_percent_of_their_mean_size": null}}}]}